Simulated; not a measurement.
{"formula": "FrBiO2", "space_group": "C2/c", "property": "orbital make-up of the electronic states", "method": {"name": "r²SCAN+rVV10, with Löwdin's projections of the states", "program": "our DFT code", "known_error": "In our tests on 61 crystals, our DFT code and VASP agreed within 0.05 eV on a centre and 1 point on a share nine times in ten, but another choice of orbitals often changes a share by 10 to 60% of itself, and typically moves a centre by 0.1 eV, or by 0.3 for an early metal's d and 0.7 for a metal's p."}, "notes": ["Our DFT code projects the states on free atoms' orbitals, made orthogonal by Löwdin's method, and our own script averages over energy, so counts and shares are approximate.", "A shell's centre is the mean energy of the middle 80% of its filled states, over all its element's atoms, and its marks are the means around their 10% and 90% points. Its count includes its share of the bonds, so a formally empty shell has one too.", "What a shell has below the lowest energy that is counted, as in the 2s bands of N, O and F, is left out, so its count can be short.", "Energies are from the valence-band top, and states are counted down to −12 eV, or −17 for Bi 6s. A shell may have gaps between its marks, so its centre is a mean and needn't be a level. Weight in a distant band can pull a mark far out, and the centre too.", "The shares of the highest filled and the lowest empty state are means over any states that are degenerate with them. Those within 0.3 eV can differ, since a flatter band nearby can outweigh that state.", "The rest of the states lies in shells that aren't named, such as most elements' outer s, or in no orbital, as between the atoms. Most metals' empty p shells aren't projected on, so their neighbours' counts and shares take in part of that weight.", "These states are calculated without spin–orbit coupling, which would split Bi 6p.", "The remaining notes are on the crystal's structure and ground state.", "Nearly all the compounds of Fr from which the hull is built are copies of like elements' compounds, so a missing competing phase is likelier than usual.", "Without spin–orbit coupling, a wide gap in r²SCAN+rVV10 of an oxide of Bi is typically within about 10% of the measured edge of absorption."], "values": {"filled_shells": {"Bi 6s": {"electrons_per_atom": 1.5, "centre_eV": -8.46, "lower_mark_eV": -9.8, "upper_mark_eV": -2.4}, "Bi 6p": {"electrons_per_atom": 1.6, "centre_eV": -2.83, "lower_mark_eV": -4.9, "upper_mark_eV": -0.8}, "O 2p": {"electrons_per_atom": 5.1, "centre_eV": -1.79, "lower_mark_eV": -4.6, "upper_mark_eV": -0.6}}, "shares_within_0.3_eV_of_the_valence_band_top_percent": {"O 2p": 72, "Bi 6p": 13, "Bi 6s": 10, "the rest": 5}, "shares_within_0.3_eV_of_the_conduction_band_bottom_percent": {"Bi 6p": 55, "O 2p": 12, "Bi 6s": 3, "the rest": 30}, "shares_of_the_highest_filled_state_percent": {"O 2p": 71, "Bi 6p": 16, "Bi 6s": 10, "the rest": 4}, "shares_of_the_lowest_empty_state_percent": {"Bi 6p": 44, "O 2p": 14, "Bi 6s": 5, "the rest": 38}}, "structure": {"cell": {"a": 8.284, "b": 9.459, "c": 5.95, "beta": 121.79}, "sites": [["Fr", "4e", 0, 0.1431, 0.25], ["Bi", "4e", 0, 0.5872, 0.25], ["O", "8f", 0.1738, 0.4478, 0.2033]], "relaxed_in": "r²SCAN+rVV10", "starting_structure": "a guess, made by putting other elements into another crystal's structure, with its cell estimated from like compounds, by learned potentials and a fit to DFT's volumes"}, "ground_state": {"method": "r²SCAN+rVV10", "program": "our DFT code", "energy_above_hull_meV_per_atom": 0, "magnetic_order": "none"}, "run_times": {"this_property": ["Our DFT code, r²SCAN+rVV10 single point with density of states (8 atoms, 5×5×5 k-mesh, 1,100-point k-mesh for the density of states): 27 s on 16 vCPUs (Intel Xeon)."]}}